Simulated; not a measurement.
{"reaction": "Ru(EtCp)2 + OH → Ru(cyclo[C(CHCH3)CHCHCHCH])(EtCp) + H2O", "what": "Abstraction in the gas: OH takes H from C.", "abbreviations": {"EtCp": "ethylcyclopentadienyl, C7H9"}, "about": "One reaction of two uncharged molecules in the gas. The first is a precursor for atomic layer or chemical vapour deposition, a fragment of one or the product of its earlier exchanges, and the other a co-reactant, etchant, by-product or radical that it may meet. Such reactions run where doses overlap, and are only analogues of those on a surface. The reaction was listed by rule, so the same pair may react faster in another way, and its molecules may never have been made. Each is taken as a monomer, though some, such as BH3 and many of Al's, dimerise. Formulas show which atoms are joined, and no multiple bonds.", "method": {"program": "PySCF 2.15.1, in Gaussian basis sets with density fitting. Elements beyond Kr have scalar-relativistic core potentials, and lighter ones no relativity.", "search": "The learned potential OrbMol-v2 searched each molecule's shapes, conformers and spins. It sought the path from random guesses with the bonds half made, and by drawing the free molecules together, and followed each saddle down on both sides. Isomers of one complex are taken to interconvert freely.", "structures": "The lowest few forms of each molecule and the lowest path's saddles were relaxed in ωB97X-D3(BJ), in def2-TZVP with def2-SVP on C and H. So were that path's intermediates, and the reactants' complex and the deepest one where the potential binds them by over 34 kJ/mol, in one whole spin. That functional also gave the harmonic vibrations (by finite differences), the dipoles, the Mayer bond orders and the Hirshfeld charges, whose free atoms are spherical, spin-restricted Hartree–Fock ones.", "energies": "Single points on those structures in def2-TZVPD, with no counterpoise correction. ωB97M-V is the main method, and each molecule has the spin that is lowest in it. Open shells are unrestricted, and so is a singlet saddle, pair's complex or molecule with a partly filled d shell, where ωB97X-D3(BJ) finds that lower. Those states were tested for stability only in that functional, from which the others start. The d⁰ molecules of Cr, Ru and Os were tested too, unless a doubt says otherwise, but are taken as open shells only where all four functionals prefer that by 8 kJ/mol or more, since exact exchange favours it. Other singlet molecules are restricted and untested. r²SCAN has no exact exchange, and usually puts barriers too low. Spin–orbit coupling is left out, but for the levels of free O, OH and halogen atoms, which are from separate first-order PBE0 runs in our DFT code.", "thermal_terms": "Ideal gases at 1 bar, of rigid rotors with unscaled harmonic vibrations, each in one conformer. The entropy of modes under about 100 cm⁻¹ is damped by Grimme's formula. All the methods share these terms.", "rates": "Transition-state theory from the free reactants over each saddle, with Eckart's tunnelling. That is in series with their meeting, as hard spheres 5 Å across, and with the products' parting, by detailed balance with such a meeting (or for a single product, with its falling apart at kT/h). They're forward rates, in the limit of high pressure, with any complex in a steady state. An error of 10 kJ/mol changes one eightfold at 300 °C. The shared entropies' error can be tenfold too, and isn't in the spread."}, "known_errors": ["Against measurements on small molecules, ωB97M-V missed three of our five marks. Its reaction enthalpies are off by 7 kJ/mol on average (8%) in 27 cases with no transition metal, which passed, and by 20 (24%) in 14 with one, which missed. Its 16 rates of abstraction are off threefold on average, which passed. Its 12 other rates are off twentyfold, and their changes between like cases by 106%, which missed. The worst are its only two of transition metals: Ti(NMe2)4 with NH3 is ten million times too slow, for no known reason, and Fe(CO)4 with H2, which changes spin, 20,000 times too fast. Its 20 activation energies are off by 7 kJ/mol (42%), which missed. In that order CCSD(T), which lacks that Ti case, is off by 6%, 16%, elevenfold, eightfold and 21%. Four more cases have no calculated rate. Nearly all the rates are of silanes and germanes, and none is of Mo, W, Ru, Rh or Ir, nor of an exchange between centres, a silylation, an addition to an oxo or a transfer of O.", "In 47 random cases with a rate, most of them small, a separate search from other random starts gave one over ten times higher in 1 (2%), by 300,000 times, and over ten times lower in 2.", "DFT refines only the potential's lowest saddle for a stage, unless that fails. "], "molecules": {"Ru(EtCp)2": {"spin": "singlet", "reacting_bonds": ["C–H 1.10 Å, order 0.94"], "charges_e": ["Ru +0.30", "C -0.07"], "dipole_D": 0.2, "symmetry_number": 2}, "OH": {"spin": "doublet", "dipole_D": 1.75, "symmetry_number": 1}, "Ru(cyclo[C(CHCH3)CHCHCHCH])(EtCp)": {"spin": "doublet", "charges_e": ["Ru +0.30"], "dipole_D": 0.5, "symmetry_number": 1}, "H2O": {"spin": "singlet", "reacting_bonds": ["O–H 0.96 Å, order 1.00"], "dipole_D": 2.05, "symmetry_number": 2}}, "reaction_enthalpy_at_298_K_kJ_mol": {"ωB97M-V": -110.8, "PW6B95-D3(BJ)": -117.7, "PBE0-D3(BJ)": -117.6, "r²SCAN-D4": -126.9, "range": "16.1 kJ/mol, 14% of their mean size", "signs": "agree"}, "of_which_zero_point_kJ_mol": -4.7, "reaction_entropy_at_298_K_J_mol_K": 23.7, "ωB97M-V_reaction_free_energy_at_1_bar_kJ_mol": {"100 °C": -119.6, "200 °C": -121.9, "300 °C": -124.3, "400 °C": -126.7}, "paths": [{"whole_spin": "doublet", "tries": 224, "path": "The lowest found. A lower one may exist.", "stages": [{"saddle_between": "the reactants' complex and the products' complex, by descents in DFT", "imaginary_mode_cm-1": "598i", "enthalpy_over_the_free_reactants_at_298_K_kJ_mol": {"ωB97M-V": -17.3, "PW6B95-D3(BJ)": -27.7, "PBE0-D3(BJ)": -31.0, "r²SCAN-D4": -45.1, "range": "27.8 kJ/mol, 92% of their mean size", "signs": "agree"}, "of_which_zero_point_kJ_mol": -1.8, "entropy_at_298_K_J_mol_K": -140.7, "parting": ["C–H 1.18 Å, order 0.74"], "forming": ["O–H 1.41 Å, order 0.29"], "charge_on_the_first_reactants_atoms_e": 0.12, "spin_on_them": 0.32, "structure_Å": "Ru 0.00 0.00 0.00; C -1.87 3.27 -0.87; H -1.32 2.69 -1.63; H -1.77 4.34 -1.10; H -2.94 3.01 -0.96; C -1.35 2.96 0.52; H -0.24 3.36 0.59; H -1.87 3.54 1.30; C -1.30 1.50 0.88; C -2.09 0.45 0.30; H -2.82 0.56 -0.50; C -1.77 -0.77 0.97; H -2.21 -1.75 0.77; C -0.78 -0.48 1.97; H -0.33 -1.20 2.65; C -0.49 0.92 1.91; H 0.20 1.46 2.55; C 0.26 -3.78 -0.40; H -0.21 -4.75 -0.62; H -0.27 -3.32 0.45; H 1.30 -3.97 -0.09; C 0.21 -2.86 -1.62; H -0.83 -2.75 -1.97; H 0.76 -3.33 -2.45; C 0.77 -1.49 -1.38; C 1.80 -1.12 -0.45; H 2.29 -1.80 0.25; C 2.07 0.27 -0.59; H 2.83 0.83 -0.04; C 1.22 0.79 -1.62; H 1.19 1.82 -1.97; C 0.42 -0.30 -2.10; H -0.33 -0.24 -2.89; O 1.16 3.42 0.58; H 1.23 2.45 0.49"}], "lowest_complexes_found": [{"what": "the reactants' complex", "enthalpy_over_the_free_reactants_at_298_K_kJ_mol": {"ωB97M-V": -21.9, "PW6B95-D3(BJ)": -22.0, "PBE0-D3(BJ)": -22.2, "r²SCAN-D4": -25.2, "range": "3.3 kJ/mol, 14% of their mean size", "signs": "agree"}, "entropy_at_298_K_J_mol_K": -121.7, "parting": ["C–H 1.10 Å, order 0.93"], "forming": ["O–H 2.65 Å, order 0.00"], "charge_on_the_first_reactants_atoms_e": 0.05, "spin_on_them": 0.01}]}], "rates": {"°C": [100, 200, 300, 400], "log10_rate_constant_cm3_per_molecule_and_s": {"ωB97M-V": [-11.4, -11.7, -11.9, -12.0], "PW6B95-D3(BJ)": [-10.0, -10.6, -11.0, -11.2], "PBE0-D3(BJ)": [-9.7, -10.2, -10.7, -10.9], "r²SCAN-D4": [-9.3, -9.3, -9.6, -9.9], "range": [2.1, 2.4, 2.3, 2.1]}, "ωB97M-V_log10_chance_per_collision": [-2.1, -2.5, -2.7, -2.9], "ωB97M-V_limited_at_300_°C_by": "a saddle", "ωB97M-V_tunnelling_factor_at_the_highest_saddle": [1.0, 1.0, 1.0, 1.0]}, "doubts": ["Some of these results are doubtful; see the notes after them."], "notes_on_the_results": {"doubts": ["Its highest saddle lies below the free reactants in electronic energy, where transition-state theory overstates the rate. No barrier was sought on the way into the complex before it."]}, "run_times": ["search over shapes, conformers and spins, with the learned potential OrbMol-v2, 2 runs (32 to 33 atoms): 258 to 310 s each on 16 vCPUs (AMD EPYC).", "ωB97X-D3(BJ) relaxations and vibrations, and single points in four functionals, in PySCF, 2 runs (32 to 33 atoms): 4,807 to 10,346 s each on 16 vCPUs (AMD EPYC).", "search over shapes, conformers and spins, with the learned potential OrbMol-v2, 2 runs (2 to 3 atoms): 9 to 13 s each on 4 vCPUs (Intel Xeon).", "ωB97X-D3(BJ) relaxations and vibrations, and single points in four functionals, in PySCF, 2 runs (2 to 3 atoms): 7 to 18 s each on 4 vCPUs (AMD EPYC).", "search for a reaction's path, with the learned potential OrbMol-v2, 2 runs (35 atoms): 1,128 to 1,546 s each on 16 vCPUs (AMD EPYC, Intel Xeon).", "ωB97X-D3(BJ) saddle search and vibrations, and single points in four functionals, in PySCF (35 atoms): 25,819 s on 16 vCPUs (AMD EPYC).", "ωB97X-D3(BJ) relaxation of a complex, its vibrations, and single points in four functionals, in PySCF (35 atoms): 17,979 s on 16 vCPUs (AMD EPYC)."]}